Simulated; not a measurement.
{"material": "Ia-3 La₂O₃(110) on Cmce P(010)", "family": "junctions of semiconductors and insulators", "design": {"substrate": "P", "film": "La2O3 Ia-3", "fit": 1}, "method": "One abrupt interface between two stoichiometric slabs in vacuum, at 0 K, with the film strained to the substrate. Indices are on the axes of each space group's standard setting. Each crystal was relaxed beforehand in r²SCAN+rVV10 in VASP. The learned potential PET-MAD ranked its faces and endings, and with D3 chose the arrangement, and but for magnetic metals and some other magnets set the film's thinning and inner displacements and each slab's far face, which DFT holds as they are. r²SCAN+rVV10 in our DFT code (PAW, 480 eV, dipole correction) relaxed up to 6 Å on each side of the interface, and the same atoms of each slab alone, for up to three pairs of endings. The values are those of the pair with the highest work of separation less the cost of its two cuts, which is the potential's less what the bare slabs gain in DFT. Band edges are those of the unstrained bulk crystals in HSE06, plus any spin–orbit shift from r²SCAN in VASP, lined up by the atoms' potentials in each slab's middle, and followed to the interface along any field there.", "check_against_measurements": {"summary": "The valence offsets were compared with published measurements on 103 pairs, whatever face was measured, and the conduction offsets on 40, many of them derived from measured gaps. They were 0.91 and 0.93 eV off (root mean square). Half of the valence offsets were within 0.38 eV, but 19 missed by over 1 eV, and the worst by 3.9 eV. Sorted afterwards, those with a face that is said to be made neutral by a partly filled plane, or with a warning of a field, did no better than predicting no change, and those with a gap of over 6 eV were about 1.2 eV off. The work and the dipole are unchecked. About a fifth of the library was added after this comparison: most of its magnets, ordered alloys and semimetals, every crystal of over 24 atoms, and those with Pr, Nd or a noble gas.", "properties": {"valence offset": {"bar": "missed, with a mean error in a change of 0.92 eV, against a bar of 0.35 and 1.76 for predicting no change", "least_change_taken_as_resolved": "0.95 eV"}, "conduction offset": {"bar": "missed, with a mean error in a change of 0.70 eV, against a bar of 0.35 and 1.42 for predicting no change", "least_change_taken_as_resolved": "0.95 eV"}}}, "known_limit": "Our DFT code often warns that a k-mesh, which is shifted off Γ, lacks the crystal's symmetry. For 107 bulk crystals with that warning, the HSE06 gaps were within 0.1 eV of VASP's. Its effect on the slabs is untested.", "warnings": ["Only those faces of La₂O₃ that have small cells were tried, so it may have one of lower energy.", "Nothing tests how far the two crystals would react in time, or whether this interface could be grown. Other faces, endings or oxygen contents can give very different values."], "caution": "Some of these results are doubtful; see the notes after them.", "substrate": {"formula": "P", "space_group": "Cmce", "lattice_lengths_A": [3.287, 10.659, 4.484], "face": "(010)", "cells_in_the_ending": 1, "outer_planes_before_relaxing": "P₂, P₂ at 2.1 Å", "hse06_gap_eV": 0.39, "r2scan_rvv10_gap_without_spin_orbit_coupling_eV": 0.01, "spin_orbit_coupling_included": false, "bare_ionisation_energy_eV": 4.66, "bare_electron_affinity_eV": 4.27}, "film": {"formula": "La2O3", "space_group": "Ia-3", "lattice_lengths_A": [11.335, 11.335, 11.335], "face": "(110)", "cells_in_the_ending": 1, "outer_planes_before_relaxing": "LaO₃, La₃O₃ at 0.4 Å, La₃O₄ at 2.2 Å, LaO₂ at 2.5 Å", "on_the_relaxed_bare_face": "each element's outermost atom lies at a depth of 0.0 Å for O and 0.1 Å for La", "note": "The lattice lengths are the unstrained crystal's, and the bare levels the strained film's.", "hse06_gap_eV": 4.91, "r2scan_rvv10_gap_without_spin_orbit_coupling_eV": 3.78, "spin_orbit_coupling_included": true, "bare_ionisation_energy_eV": 5.16, "bare_electron_affinity_eV": 0.25}, "fit": "1 cell of La₂O₃(110) on 6 of P(010), with [1-11] along [10-2], in 88.4 Å² and 220 atoms; the film is strained by +0.5% and −3.1% in the plane and +1.5% along its normal", "values": {"valence_offset_eV": -1.28, "conduction_offset_eV": 3.24, "work_of_separation_J_per_m2": 0.44, "shortest_distance_across_A": 2.96, "interface_dipole_eV": -0.78, "alignment": "straddling (type I), with the lower conduction edge in P and the higher valence edge in P"}, "standard_errors": {"valence_offset_eV": 0.02, "conduction_offset_eV": 0.02, "interface_dipole_eV": 0.05}, "definitions": {"valence_offset_eV": "The film's valence edge less the substrate's.", "conduction_offset_eV": "The film's conduction edge less the substrate's.", "work_of_separation_J_per_m2": "The energy to part the interface into two relaxed slabs, with the film still strained.", "shortest_distance_across_A": "The shortest distance between an atom of the substrate and one of the film.", "interface_dipole_eV": "How far joining raises the film's levels against the substrate's, from where a common vacuum level puts them.", "standard_errors": "Rough allowances for tied endings, a field in a slab, charge in r²SCAN's bands or a semimetal's gap on the k-mesh. They aren't statistical, and leave out the method's own error."}, "search": ["the learned potential PET-MAD, with D3's dispersion, relaxed 32 placings of 2 pairs of endings, and has a work of separation of 0.68 J/m² for this one", "P ends, before relaxing and in one cell of its face, in P₂, P₂ at 2.1 Å", "La₂O₃ ends, before relaxing and in one cell of its face, in LaO₃, La₃O₃ at 0.4 Å, La₃O₄ at 2.2 Å, LaO₂ at 2.5 Å"], "other_endings": ["in the same DFT with La₂O₃ ending in La₃O₄, LaO₂ at 0.4 Å, LaO₃ at 2.0 Å, La₃O₃ at 2.4 Å, which ranks 0.01 J/m² behind: valence offset −1.24 eV, conduction offset +3.28 eV, dipole −0.89 eV and work of separation 0.44 J/m², with a bare ionisation energy of 5.01 eV for La₂O₃ and O–P nearest across (its joined cell's furthest atom, of O, moved 0.40 Å)", "another pair of endings ties with the first, in this ranking or in the potential's alone, so its values could have come first"], "bonding": "shortest distance across 2.96 Å (O–P, the film's atom first); contacts within 1.17 times their covalent radii and 0.7 Å of both atoms' shortest: La–P 6.8 per nm² at 3.20–3.66 Å", "structure": {"cell_A": [[3.287, 8.967, 0.0], [-9.861, 0.0, 0.0], [0.0, 0.0, 60.48]], "symbols": "P P P P P P P P P P P P P P P P P P P P P P P P P P P P P P P P P P P P P P P P P P P P P P P P P P P P P P P P P P P P P P P P P P P P P P P P P P P P P P P P P P P P P P P P P P P P P P P P P P P P P P P P P P P P P P P P P P P P P P P P La O O O La La O O O La O La O O La La O O La O La O O O La La O O O La O La O O La La O O La O La O O O La La O O O La O La O O La La O O La O La O O O La La O O O La O La O O La La O O La O La O O O La La O O O La O La O O La La O O La O", "substrate_atoms": 120, "positions_from_the_learned_potential_A": [[-4.94, 1.89, 7.87], [-6.58, 0.44, 7.86], [-4.94, 2.67, 9.96], [-6.58, 4.14, 9.96], [-6.57, 1.85, 13.18], [-4.93, 0.39, 13.18], [-6.57, 2.63, 15.29], [-4.93, 4.1, 15.29], [-4.93, 1.85, 18.51], [-6.57, 0.39, 18.51], [-4.93, 2.63, 20.62], [-6.57, 4.1, 20.62], [-6.57, 1.85, 23.84], [-4.93, 0.39, 23.84], [-6.57, 2.63, 25.95], [-4.93, 4.1, 25.95], [-4.92, 1.76, 29.14], [-6.55, 0.26, 29.16], [-4.94, 2.49, 31.26], [-6.56, 3.98, 31.2], [-4.94, 6.38, 7.87], [-6.58, 4.92, 7.86], [-4.94, 7.16, 9.96], [-6.58, 8.62, 9.96], [-6.57, 6.34, 13.18], [-4.93, 4.87, 13.18], [-6.57, 7.11, 15.29], [-4.93, 8.58, 15.29], [-4.93, 6.34, 18.51], [-6.57, 4.87, 18.51], [-4.93, 7.11, 20.62], [-6.57, 8.58, 20.62], [-6.57, 6.34, 23.84], [-4.93, 4.87, 23.84], [-6.57, 7.11, 25.95], [-4.93, 8.58, 25.95], [-4.92, 6.27, 29.17], [-6.56, 4.79, 29.13], [-4.93, 7.06, 31.27], [-6.6, 8.49, 31.29], [-1.65, 1.89, 7.87], [-3.3, 0.44, 7.86], [-1.65, 2.67, 9.96], [-3.3, 4.14, 9.96], [-3.29, 1.85, 13.18], [-1.64, 0.39, 13.18], [-3.29, 2.63, 15.29], [-1.64, 4.1, 15.29], [-1.64, 1.85, 18.51], [-3.29, 0.39, 18.51], [-1.64, 2.63, 20.62], [-3.29, 4.1, 20.62], [-3.29, 1.85, 23.84], [-1.64, 0.39, 23.84], [-3.29, 2.63, 25.95], [-1.64, 4.1, 25.95], [-1.65, 1.78, 29.15], [-3.27, 0.3, 29.13], [-1.64, 2.55, 31.26], [-3.31, 3.99, 31.32], [-1.65, 6.38, 7.87], [-3.3, 4.92, 7.86], [-1.65, 7.16, 9.96], [-3.3, 8.62, 9.96], [-3.29, 6.34, 13.18], [-1.64, 4.87, 13.18], [-3.29, 7.11, 15.29], [-1.64, 8.58, 15.29], [-1.64, 6.34, 18.51], [-3.29, 4.87, 18.51], [-1.64, 7.11, 20.62], [-3.29, 8.58, 20.62], [-3.29, 6.34, 23.84], [-1.64, 4.87, 23.84], [-3.29, 7.11, 25.95], [-1.64, 8.58, 25.95], [-1.66, 6.25, 29.15], [-3.29, 4.78, 29.22], [-1.63, 7.05, 31.24], [-3.28, 8.53, 31.29], [-8.23, 1.89, 7.87], [-0.01, 0.44, 7.86], [-8.23, 2.67, 9.96], [-0.01, 4.14, 9.96], [-0.0, 1.85, 13.18], [-8.22, 0.39, 13.18], [-0.0, 2.63, 15.29], [-8.22, 4.1, 15.29], [-8.22, 1.85, 18.51], [0.0, 0.39, 18.51], [-8.22, 2.63, 20.62], [-0.0, 4.1, 20.62], [-0.0, 1.85, 23.84], [-8.22, 0.39, 23.84], [-0.0, 2.63, 25.95], [-8.22, 4.1, 25.95], [-8.21, 1.7, 29.04], [-0.02, 0.28, 29.18], [-8.21, 2.53, 31.1], [0.01, 4.01, 31.19], [1.64, 6.38, 7.87], [-0.01, 4.92, 7.86], [1.64, 7.16, 9.96], [-0.01, 8.62, 9.96], [-0.0, 6.34, 13.18], [1.64, 4.87, 13.18], [-0.0, 7.11, 15.29], [1.64, 8.58, 15.29], [1.64, 6.34, 18.51], [-0.0, 4.87, 18.51], [1.64, 7.11, 20.62], [-0.0, 8.58, 20.62], [-0.0, 6.34, 23.84], [1.64, 4.87, 23.84], [-0.0, 7.11, 25.95], [1.64, 8.58, 25.95], [1.66, 6.26, 29.14], [0.0, 4.8, 29.11], [1.65, 6.98, 31.26], [0.04, 8.49, 31.23], [1.28, 6.42, 52.62], [-6.05, 0.27, 52.49], [-2.46, 1.79, 52.54], [-1.05, 6.36, 52.47], [-1.58, 4.05, 52.4], [-4.89, 8.6, 52.36], [-3.81, 4.4, 52.08], [0.95, 4.26, 52.24], [-6.29, 6.77, 52.28], [-4.75, 2.19, 52.19], [-9.21, 0.91, 50.81], [-1.66, 7.76, 50.77], [0.88, 7.56, 50.66], [-6.16, 3.26, 50.56], [-5.14, 5.42, 50.52], [-1.78, 0.95, 50.48], [-4.06, 7.6, 50.43], [-1.16, 3.29, 50.25], [-8.51, 3.13, 50.23], [-4.18, 1.04, 50.21], [-5.3, 8.68, 48.63], [-4.02, 4.3, 48.59], [-1.25, 6.75, 48.59], [-6.22, 6.41, 48.48], [1.27, 6.81, 48.41], [-5.28, 2.29, 48.44], [0.85, 4.51, 48.33], [-1.05, 0.13, 48.28], [-7.63, 1.84, 48.29], [-1.66, 4.42, 48.2], [-4.33, 0.97, 46.71], [-4.92, 5.57, 46.66], [-4.24, 7.94, 46.64], [-0.92, 2.92, 46.47], [-1.81, 7.68, 46.41], [-8.38, 3.2, 46.41], [-5.98, 3.47, 46.36], [0.63, 7.42, 46.19], [-1.98, 0.83, 46.17], [-2.57, 5.42, 46.11], [-5.26, 1.98, 44.62], [0.74, 4.55, 44.51], [-5.82, 6.25, 44.53], [-7.75, 1.89, 44.47], [-4.9, 8.54, 44.39], [-1.61, 4.1, 44.37], [2.59, 8.96, 44.3], [-2.39, 8.64, 44.25], [-2.89, 2.1, 44.22], [1.67, 6.68, 44.14], [-2.68, 5.38, 42.64], [-8.2, 3.28, 42.58], [-5.69, 3.1, 42.54], [0.38, 7.79, 42.45], [-1.81, 0.96, 42.34], [-5.09, 5.44, 42.34], [-0.71, 3.09, 42.24], [-4.5, 7.77, 42.14], [-1.98, 7.6, 42.11], [-7.52, 5.5, 42.05], [-2.0, 4.2, 40.55], [2.57, 8.77, 40.47], [-7.8, 2.25, 40.44], [-2.92, 1.91, 40.39], [-5.29, 2.33, 40.3], [1.28, 6.78, 40.32], [-5.73, 0.02, 40.22], [-4.37, 4.62, 40.16], [-1.07, 6.33, 40.17], [-4.93, 8.9, 40.07], [-7.57, 5.47, 38.64], [-1.6, 1.09, 38.49], [-0.93, 3.46, 38.57], [-4.21, 7.38, 38.35], [-8.37, 3.19, 38.28], [-1.81, 7.7, 38.27], [0.6, 7.98, 38.29], [-5.93, 2.94, 38.1], [-5.27, 5.31, 38.02], [-9.11, 0.93, 38.02], [1.31, 6.52, 36.49], [-5.8, 0.06, 36.4], [-2.5, 1.81, 36.42], [-1.14, 6.42, 36.4], [-1.65, 4.1, 36.26], [-4.85, 8.57, 36.15], [-4.03, 4.51, 36.1], [0.85, 4.18, 36.22], [-6.17, 6.55, 36.05], [-4.93, 2.21, 35.92], [-9.26, 1.07, 34.78], [-1.55, 7.83, 34.5], [0.9, 7.73, 34.63], [-6.39, 3.49, 34.6], [-5.15, 5.46, 34.27], [-1.83, 0.99, 34.22], [-3.84, 7.29, 34.37], [-1.17, 3.33, 34.19], [-8.67, 3.14, 34.2], [-4.15, 1.0, 34.13]], "relaxed_positions_A": [[-4.94, 1.89, 7.87], [-6.58, 0.44, 7.86], [-4.94, 2.67, 9.96], [-6.58, 4.14, 9.96], [-6.57, 1.85, 13.18], [-4.93, 0.39, 13.18], [-6.57, 2.63, 15.29], [-4.93, 4.1, 15.29], [-4.93, 1.85, 18.51], [-6.57, 0.39, 18.51], [-4.93, 2.63, 20.62], [-6.57, 4.1, 20.62], [-6.57, 1.85, 23.84], [-4.93, 0.39, 23.84], [-6.57, 2.63, 25.95], [-4.93, 4.1, 25.95], [-4.95, 1.74, 29.19], [-6.56, 0.23, 29.2], [-4.95, 2.47, 31.34], [-6.57, 3.98, 31.26], [-4.94, 6.38, 7.87], [-6.58, 4.92, 7.86], [-4.94, 7.16, 9.96], [-6.58, 8.62, 9.96], [-6.57, 6.34, 13.18], [-4.93, 4.87, 13.18], [-6.57, 7.11, 15.29], [-4.93, 8.58, 15.29], [-4.93, 6.34, 18.51], [-6.57, 4.87, 18.51], [-4.93, 7.11, 20.62], [-6.57, 8.58, 20.62], [-6.57, 6.34, 23.84], [-4.93, 4.87, 23.84], [-6.57, 7.11, 25.95], [-4.93, 8.58, 25.95], [-4.93, 6.27, 29.2], [-6.57, 4.78, 29.16], [-4.95, 7.03, 31.32], [-6.61, 8.48, 31.32], [-1.65, 1.89, 7.87], [-3.3, 0.44, 7.86], [-1.65, 2.67, 9.96], [-3.3, 4.14, 9.96], [-3.29, 1.85, 13.18], [-1.64, 0.39, 13.18], [-3.29, 2.63, 15.29], [-1.64, 4.1, 15.29], [-1.64, 1.85, 18.51], [-3.29, 0.39, 18.51], [-1.64, 2.63, 20.62], [-3.29, 4.1, 20.62], [-3.29, 1.85, 23.84], [-1.64, 0.39, 23.84], [-3.29, 2.63, 25.95], [-1.64, 4.1, 25.95], [-1.66, 1.79, 29.18], [-3.28, 0.29, 29.17], [-1.65, 2.54, 31.32], [-3.33, 3.98, 31.37], [-1.65, 6.38, 7.87], [-3.3, 4.92, 7.86], [-1.65, 7.16, 9.96], [-3.3, 8.62, 9.96], [-3.29, 6.34, 13.18], [-1.64, 4.87, 13.18], [-3.29, 7.11, 15.29], [-1.64, 8.58, 15.29], [-1.64, 6.34, 18.51], [-3.29, 4.87, 18.51], [-1.64, 7.11, 20.62], [-3.29, 8.58, 20.62], [-3.29, 6.34, 23.84], [-1.64, 4.87, 23.84], [-3.29, 7.11, 25.95], [-1.64, 8.58, 25.95], [-1.67, 6.24, 29.19], [-3.31, 4.77, 29.25], [-1.64, 7.03, 31.29], [-3.3, 8.5, 31.36], [-8.23, 1.89, 7.87], [-0.01, 0.44, 7.86], [-8.23, 2.67, 9.96], [-0.01, 4.14, 9.96], [0.0, 1.85, 13.18], [-8.22, 0.39, 13.18], [0.0, 2.63, 15.29], [-8.22, 4.1, 15.29], [-8.22, 1.85, 18.51], [0.0, 0.39, 18.51], [-8.22, 2.63, 20.62], [0.0, 4.1, 20.62], [0.0, 1.85, 23.84], [-8.22, 0.39, 23.84], [0.0, 2.63, 25.95], [-8.22, 4.1, 25.95], [-8.22, 1.7, 29.08], [-0.04, 0.28, 29.2], [-8.22, 2.52, 31.15], [0.0, 4.01, 31.25], [1.64, 6.38, 7.87], [-0.01, 4.92, 7.86], [1.64, 7.16, 9.96], [-0.01, 8.62, 9.96], [0.0, 6.34, 13.18], [1.64, 4.87, 13.18], [0.0, 7.11, 15.29], [1.64, 8.58, 15.29], [1.64, 6.34, 18.51], [0.0, 4.87, 18.51], [1.64, 7.11, 20.62], [0.0, 8.58, 20.62], [0.0, 6.34, 23.84], [1.64, 4.87, 23.84], [0.0, 7.11, 25.95], [1.64, 8.58, 25.95], [1.64, 6.25, 29.17], [-0.01, 4.78, 29.14], [1.64, 6.97, 31.31], [0.02, 8.48, 31.29], [1.29, 6.44, 52.68], [-6.04, 0.29, 52.55], [-2.45, 1.81, 52.6], [-1.04, 6.37, 52.53], [-1.57, 4.07, 52.46], [-4.88, 8.62, 52.42], [-3.8, 4.42, 52.14], [0.96, 4.28, 52.3], [-6.28, 6.79, 52.34], [-4.74, 2.21, 52.25], [-9.2, 0.93, 50.87], [-1.65, 7.78, 50.83], [0.89, 7.58, 50.72], [-6.15, 3.28, 50.62], [-5.14, 5.44, 50.58], [-1.77, 0.97, 50.54], [-4.05, 7.62, 50.49], [-1.15, 3.31, 50.31], [-8.51, 3.15, 50.28], [-4.17, 1.06, 50.27], [-5.29, 8.7, 48.69], [-4.01, 4.32, 48.65], [-1.24, 6.77, 48.65], [-6.21, 6.43, 48.54], [1.28, 6.83, 48.47], [-5.27, 2.31, 48.5], [0.86, 4.53, 48.39], [-1.04, 0.15, 48.34], [-7.62, 1.86, 48.35], [-1.65, 4.44, 48.26], [-4.32, 0.99, 46.77], [-4.91, 5.58, 46.72], [-4.23, 7.95, 46.7], [-0.92, 2.94, 46.53], [-1.8, 7.7, 46.47], [-8.38, 3.22, 46.47], [-5.97, 3.49, 46.42], [0.64, 7.44, 46.25], [-1.97, 0.84, 46.23], [-2.57, 5.44, 46.17], [-5.25, 2.0, 44.68], [0.74, 4.57, 44.57], [-5.81, 6.27, 44.59], [-7.74, 1.91, 44.53], [-4.89, 8.56, 44.45], [-1.61, 4.12, 44.43], [2.6, 8.98, 44.36], [-2.38, 8.65, 44.31], [-2.88, 2.12, 44.27], [1.68, 6.7, 44.2], [-2.67, 5.4, 42.7], [-8.19, 3.3, 42.64], [-5.68, 3.12, 42.6], [0.38, 7.81, 42.51], [-1.8, 0.97, 42.4], [-5.08, 5.46, 42.4], [-0.7, 3.1, 42.3], [-4.49, 7.79, 42.2], [-1.98, 7.61, 42.17], [-7.51, 5.51, 42.11], [-1.99, 4.22, 40.61], [2.57, 8.79, 40.53], [-7.79, 2.26, 40.49], [-2.91, 1.93, 40.45], [-5.28, 2.35, 40.36], [1.29, 6.8, 40.38], [-5.72, 0.04, 40.28], [-4.36, 4.64, 40.22], [-1.06, 6.35, 40.23], [-4.92, 8.92, 40.13], [-7.57, 5.48, 38.64], [-1.6, 1.11, 38.57], [-0.95, 3.47, 38.56], [-4.2, 7.41, 38.37], [-8.37, 3.21, 38.35], [-1.8, 7.72, 38.35], [0.61, 7.99, 38.3], [-5.93, 2.95, 38.11], [-5.27, 5.32, 38.09], [-9.12, 0.95, 38.05], [1.31, 6.53, 36.54], [-5.8, 0.06, 36.4], [-2.5, 1.81, 36.42], [-1.14, 6.42, 36.42], [-1.63, 4.11, 36.3], [-4.85, 8.59, 36.23], [-4.02, 4.53, 36.13], [0.85, 4.19, 36.23], [-6.15, 6.58, 36.08], [-4.91, 2.22, 35.96], [-9.25, 1.09, 34.79], [-1.55, 7.84, 34.56], [0.9, 7.7, 34.57], [-6.35, 3.48, 34.53], [-5.14, 5.49, 34.35], [-1.82, 0.99, 34.31], [-3.83, 7.34, 34.27], [-1.16, 3.35, 34.12], [-8.65, 3.15, 34.25], [-4.14, 1.02, 34.11]], "largest_force_eV_per_A": 0.03}, "notes_on_the_results": {"warnings": ["r²SCAN all but closes P's gap, so its edges are less sure."]}, "run_times": ["structure search with the learned potential PET-MAD and D3 (220 atoms): 836 s on 16 vCPUs (AMD EPYC).", "r²SCAN+rVV10 potentials and edges of a bulk crystal in our DFT code, 2 runs (4 to 40 atoms): 6 to 14 s each on 16 vCPUs (AMD EPYC).", "HSE06 band edges of a bulk crystal in our DFT code (4 atoms): 7 s on 16 vCPUs (AMD EPYC).", "HSE06 band edges of a bulk crystal in our DFT code (40 atoms): 18 s on 60 vCPUs (AMD EPYC).", "r²SCAN+rVV10 relaxation of a slab in our DFT code, 5 runs (100 to 220 atoms): 99 to 2,164 s each on 16 vCPUs (AMD EPYC, Intel Xeon).", "r²SCAN+rVV10 single point of a slab in our DFT code, 5 runs (100 to 220 atoms): 49 to 592 s each on 16 vCPUs (AMD EPYC, Intel Xeon)."]}